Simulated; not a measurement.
{"material": "Fd-3m Ca₂Nb₂O₇(110) on F-43m TiNiSn(110)", "family": "junctions of semiconductors and insulators", "design": {"substrate": "TiNiSn", "film": "Ca2Nb2O7", "fit": 1}, "method": "One abrupt interface between two stoichiometric slabs in vacuum, at 0 K, with the film strained to the substrate. Indices are on the axes of each space group's standard setting. Each crystal was relaxed beforehand in r²SCAN+rVV10 in VASP. The learned potential PET-MAD ranked its faces and endings, and with D3 chose the arrangement, and but for magnetic metals and some other magnets set the film's thinning and inner displacements and each slab's far face, which DFT holds as they are. r²SCAN+rVV10 in our DFT code (PAW, 480 eV, dipole correction) relaxed up to 6 Å on each side of the interface, and the same atoms of each slab alone, for up to three pairs of endings. The values are those of the pair with the highest work of separation less the cost of its two cuts, which is the potential's less what the bare slabs gain in DFT. Band edges are those of the unstrained bulk crystals in HSE06, plus any spin–orbit shift from r²SCAN in VASP, lined up by the atoms' potentials in each slab's middle, and followed to the interface along any field there.", "check_against_measurements": {"summary": "The valence offsets were compared with published measurements on 103 pairs, whatever face was measured, and the conduction offsets on 40, many of them derived from measured gaps. They were 0.91 and 0.93 eV off (root mean square). Half of the valence offsets were within 0.38 eV, but 19 missed by over 1 eV, and the worst by 3.9 eV. Sorted afterwards, those with a face that is said to be made neutral by a partly filled plane, or with a warning of a field, did no better than predicting no change, and those with a gap of over 6 eV were about 1.2 eV off. The work and the dipole are unchecked. About a fifth of the library was added after this comparison: most of its magnets, ordered alloys and semimetals, every crystal of over 24 atoms, and those with Pr, Nd or a noble gas.", "properties": {"valence offset": {"bar": "missed, with a mean error in a change of 0.92 eV, against a bar of 0.35 and 1.76 for predicting no change", "least_change_taken_as_resolved": "0.95 eV"}, "conduction offset": {"bar": "missed, with a mean error in a change of 0.70 eV, against a bar of 0.35 and 1.42 for predicting no change", "least_change_taken_as_resolved": "0.95 eV"}}}, "known_limit": "Our DFT code often warns that a k-mesh, which is shifted off Γ, lacks the crystal's symmetry. For 107 bulk crystals with that warning, the HSE06 gaps were within 0.1 eV of VASP's. Its effect on the slabs is untested.", "warnings": ["Nothing tests how far the two crystals would react in time, or whether this interface could be grown. Other faces, endings or oxygen contents can give very different values."], "caution": "Some of these results are doubtful; see the notes after them.", "substrate": {"formula": "TiNiSn", "space_group": "F-43m", "lattice_lengths_A": [5.893, 5.893, 5.893], "face": "(110)", "cells_in_the_ending": 1, "outer_planes_before_relaxing": "TiNiSn, TiNiSn at 2.1 Å", "on_the_relaxed_bare_face": "each element's outermost atom lies at a depth of 0.0 Å for Sn, 0.3 Å for Ti and 0.3 Å for Ni", "hse06_gap_eV": 0.6, "r2scan_rvv10_gap_without_spin_orbit_coupling_eV": 0.54, "spin_orbit_coupling_included": true, "bare_ionisation_energy_eV": 4.87, "bare_electron_affinity_eV": 4.27}, "film": {"formula": "Ca2Nb2O7", "space_group": "Fd-3m", "lattice_lengths_A": [10.415, 10.415, 10.415], "face": "(110)", "cells_in_the_ending": 1, "outer_planes_before_relaxing": "O₂, CaNb at 0.4 Å, O₂ at 0.8 Å, Ca₂Nb₂O₆ at 2.3 Å (the cut goes through a plane of O₄, and leaves it partly filled, with O₂)", "on_the_relaxed_bare_face": "each element's outermost atom lies at a depth of 0.0 Å for O, 0.5 Å for Ca and 0.5 Å for Nb", "note": "The lattice lengths are the unstrained crystal's, and the bare levels the strained film's.", "hse06_gap_eV": 2.93, "r2scan_rvv10_gap_without_spin_orbit_coupling_eV": 2.0, "spin_orbit_coupling_included": true, "bare_ionisation_energy_eV": 6.0, "bare_electron_affinity_eV": 3.07}, "fit": "1 cell of Ca₂Nb₂O₇(110) on 3 of TiNiSn(110), with [1-10] along [1-1-2], in 73.7 Å² and 209 atoms; the film is strained by −2.0% and −2.0% in the plane and +1.4% along its normal", "values": {"valence_offset_eV": -1.99, "conduction_offset_eV": 0.34, "work_of_separation_J_per_m2": 1.01, "shortest_distance_across_A": 1.87, "interface_dipole_eV": -0.86, "alignment": "straddling (type I), with the lower conduction edge in TiNiSn and the higher valence edge in TiNiSn"}, "standard_errors": {}, "definitions": {"valence_offset_eV": "The film's valence edge less the substrate's.", "conduction_offset_eV": "The film's conduction edge less the substrate's.", "work_of_separation_J_per_m2": "The energy to part the interface into two relaxed slabs, with the film still strained.", "shortest_distance_across_A": "The shortest distance between an atom of the substrate and one of the film.", "interface_dipole_eV": "How far joining raises the film's levels against the substrate's, from where a common vacuum level puts them."}, "search": ["the learned potential PET-MAD, with D3's dispersion, relaxed 32 placings, and has a work of separation of 1.10 J/m² for this one", "TiNiSn ends, before relaxing and in one cell of its face, in TiNiSn, TiNiSn at 2.1 Å", "Ca₂Nb₂O₇ ends, before relaxing and in one cell of its face, in O₂, CaNb at 0.4 Å, O₂ at 0.8 Å, Ca₂Nb₂O₆ at 2.3 Å (the cut goes through a plane of O₄, and leaves it partly filled, with O₂)"], "other_endings": [], "bonding": "shortest distance across 1.87 Å (O–Ti, the film's atom first); contacts within 1.17 times their covalent radii and 0.7 Å of both atoms' shortest: O–Ti 2.7 per nm² at 1.87–1.95 Å, O–Ni 1.4 per nm² at 1.95 Å, Nb–Ni 1.4 per nm² at 2.58 Å, Ca–Sn 1.4 per nm² at 3.00 Å", "structure": {"cell_A": [[4.167, 5.893, 0.0], [-8.334, 5.893, 0.0], [0.0, 0.0, 56.0]], "symbols": "Ti Ni Sn Ti Ni Sn Ti Ni Sn Ti Ni Sn Ti Ni Sn Ti Ni Sn Ti Ni Sn Ti Ni Sn Ti Ni Sn Ti Ni Sn Ti Ni Sn Ti Ni Sn Ti Ni Sn Ti Ni Sn Ti Ni Sn Ti Ni Sn Ti Ni Sn Ti Ni Sn Ti Ni Sn Ti Ni Sn Ti Ni Sn Ti Ni Sn Ti Ni Sn Ti Ni Sn Ti Ni Sn Ti Ni Sn Ti Ni Sn Ti Ni Sn Ti Ni Sn Ti Ni Sn Ti Ni Sn Ti Ni Sn Ti Ni Sn O O Ca Nb O O Ca Ca Nb Nb O O O O O O O O O O Ca Ca Nb Nb O O O O Ca Ca Nb Nb O O O O O O O O O O Ca Ca Nb Nb O O O O Ca Ca Nb Nb O O O O O O O O O O Ca Ca Nb Nb O O O O Ca Ca Nb Nb O O O O O O O O O O Ca Ca Nb Nb O O O O Ca Ca Nb Nb O O O O O O O O Ca Nb O O", "substrate_atoms": 99, "positions_from_the_learned_potential_A": [[-4.17, 5.79, 7.2], [-2.08, 10.25, 7.19], [-4.17, 8.76, 6.91], [-2.08, 8.84, 9.1], [-4.17, 7.36, 9.13], [-2.08, 5.9, 9.17], [-4.17, 5.9, 11.23], [-2.08, 10.31, 11.23], [-4.17, 8.84, 11.21], [-2.08, 8.84, 13.3], [-4.17, 7.37, 13.3], [-2.08, 5.89, 13.3], [-4.17, 5.89, 15.38], [-2.08, 10.31, 15.38], [-4.17, 8.84, 15.38], [-2.08, 8.84, 17.46], [-4.17, 7.37, 17.46], [-2.08, 5.89, 17.46], [-4.17, 5.89, 19.55], [-2.08, 10.31, 19.55], [-4.17, 8.84, 19.55], [-2.08, 8.84, 21.63], [-4.17, 7.37, 21.63], [-2.08, 5.89, 21.63], [-4.15, 5.9, 23.72], [-2.09, 10.31, 23.69], [-4.2, 8.84, 23.7], [-2.19, 8.82, 25.74], [-4.18, 7.38, 25.82], [-2.14, 5.87, 25.9], [-4.39, 5.99, 28.09], [-2.14, 10.35, 27.74], [-4.18, 8.87, 27.98], [-4.17, 11.68, 7.2], [2.08, 4.35, 7.19], [0.0, 2.87, 6.91], [-6.25, 8.84, 9.1], [0.0, 1.46, 9.13], [-6.25, 5.9, 9.17], [0.0, 0.0, 11.23], [2.08, 4.42, 11.23], [-0.0, 2.95, 11.21], [2.08, 2.95, 13.3], [0.0, 1.47, 13.3], [-6.25, 5.89, 13.3], [0.0, 0.0, 15.38], [2.08, 4.42, 15.38], [0.0, 2.95, 15.38], [2.08, 2.95, 17.46], [0.0, 1.47, 17.46], [-6.25, 5.89, 17.46], [0.0, 0.0, 19.55], [2.08, 4.42, 19.55], [0.0, 2.95, 19.55], [2.08, 2.95, 21.63], [0.0, 1.47, 21.63], [-6.25, 5.89, 21.63], [-8.33, 5.89, 23.68], [2.08, 4.43, 23.69], [0.02, 2.96, 23.68], [2.07, 2.96, 25.8], [0.02, 1.49, 25.77], [-6.24, 5.93, 25.74], [-4.15, 11.77, 27.76], [2.08, 4.41, 27.74], [0.08, 2.82, 28.05], [0.0, 5.79, 7.2], [-2.08, 4.35, 7.19], [0.0, 8.76, 6.91], [-2.08, 2.94, 9.1], [0.0, 7.36, 9.13], [2.08, 5.9, 9.17], [0.0, 5.9, 11.23], [-2.08, 4.42, 11.23], [-4.17, 2.95, 11.21], [-2.08, 2.95, 13.3], [-0.0, 7.37, 13.3], [2.08, 5.89, 13.3], [0.0, 5.89, 15.38], [-2.08, 4.42, 15.38], [-4.17, 2.95, 15.38], [-2.08, 2.95, 17.46], [-0.0, 7.37, 17.46], [2.08, 5.89, 17.46], [0.0, 5.89, 19.55], [-2.08, 4.42, 19.55], [-4.17, 2.95, 19.55], [-2.08, 2.95, 21.63], [-0.0, 7.37, 21.63], [2.08, 5.89, 21.63], [-0.03, 5.89, 23.73], [-2.08, 4.43, 23.74], [0.0, 8.84, 23.72], [-1.95, 2.94, 25.77], [-0.02, 7.3, 25.76], [2.11, 5.92, 25.74], [0.08, 5.77, 27.81], [-2.04, 4.45, 28.03], [-4.17, 3.25, 27.37], [-1.9, 4.23, 49.09], [-0.18, 6.68, 49.09], [-4.1, 3.2, 48.6], [-1.8, 5.99, 48.59], [-2.33, 8.05, 48.34], [-3.91, 5.81, 48.34], [1.19, 6.14, 46.92], [-0.94, 3.12, 46.92], [-3.03, 8.96, 46.84], [-5.01, 6.17, 46.84], [-3.18, 2.55, 46.82], [0.97, 4.04, 46.65], [-4.75, 8.08, 47.02], [-6.05, 4.58, 47.32], [-1.42, 5.72, 46.78], [-0.63, 0.75, 46.82], [-2.19, 8.07, 45.45], [-3.92, 10.14, 45.51], [-6.42, 6.62, 45.52], [-3.89, 5.67, 45.45], [2.13, 3.21, 45.01], [-3.98, 3.11, 44.84], [-1.94, 6.09, 44.89], [0.03, 0.27, 45.19], [-1.84, 4.25, 44.55], [-0.19, 2.14, 44.53], [2.37, 5.76, 44.53], [-0.18, 6.61, 44.55], [-5.11, 6.12, 43.11], [-3.03, 9.07, 43.11], [-0.95, 3.18, 43.11], [1.14, 6.12, 43.11], [-5.13, 8.35, 43.11], [-5.1, 3.9, 43.11], [-2.58, 2.12, 43.11], [0.69, 4.23, 43.11], [-7.67, 5.73, 43.11], [-2.56, 6.52, 43.11], [-0.13, 2.12, 41.67], [-1.76, 4.23, 41.67], [-0.13, 6.54, 41.67], [2.4, 5.72, 41.67], [-4.07, 3.18, 41.25], [2.18, 3.18, 41.25], [0.1, 0.23, 41.24], [-1.99, 6.13, 41.25], [-3.85, 10.13, 40.82], [-2.22, 8.02, 40.83], [-3.85, 5.71, 40.82], [-6.38, 6.54, 40.82], [1.14, 6.12, 39.38], [-0.95, 3.18, 39.38], [-3.03, 9.07, 39.38], [-5.11, 6.12, 39.38], [-3.05, 2.45, 39.38], [1.15, 3.9, 39.38], [-4.67, 8.02, 39.38], [-5.56, 4.23, 39.38], [-1.42, 5.73, 39.38], [-0.47, 0.63, 39.38], [-2.22, 8.02, 37.94], [-3.84, 10.13, 37.94], [-6.38, 6.54, 37.94], [-3.85, 5.72, 37.94], [2.18, 3.18, 37.51], [-4.07, 3.18, 37.52], [-1.99, 6.12, 37.51], [0.09, 0.23, 37.51], [-1.76, 4.23, 37.09], [-0.14, 2.12, 37.1], [2.4, 5.71, 37.09], [-0.13, 6.54, 37.09], [-5.24, 6.17, 35.79], [-3.11, 9.2, 35.71], [-0.92, 3.14, 35.7], [1.19, 6.12, 35.7], [-5.17, 8.38, 35.62], [-5.14, 3.95, 35.66], [-2.62, 2.15, 35.66], [0.63, 4.27, 35.63], [-7.71, 5.77, 35.66], [-2.65, 6.54, 35.58], [-0.17, 2.13, 34.22], [-1.83, 4.24, 34.21], [-0.17, 6.57, 34.23], [2.36, 5.75, 34.19], [-4.0, 3.11, 33.98], [2.11, 3.22, 33.74], [-0.02, 0.32, 33.56], [-1.92, 6.07, 33.89], [-3.88, 10.16, 33.32], [-2.17, 8.1, 33.32], [-3.84, 5.63, 33.06], [-6.4, 6.62, 33.18], [1.18, 6.08, 31.91], [-1.0, 3.13, 31.84], [-3.04, 9.02, 32.01], [-5.08, 6.24, 31.89], [-3.21, 2.44, 32.03], [0.93, 3.99, 32.12], [-4.73, 8.14, 31.71], [-6.04, 4.6, 31.39], [-1.39, 5.77, 31.91], [-0.63, 0.71, 31.9], [-2.25, 8.0, 30.55], [-4.11, 6.01, 30.05], [-4.25, 3.22, 30.37], [-1.93, 6.09, 30.15], [-2.13, 4.19, 29.93], [-0.15, 6.6, 29.49]], "relaxed_positions_A": [[-4.17, 5.79, 7.2], [-2.08, 10.25, 7.19], [-4.17, 8.76, 6.91], [-2.08, 8.84, 9.1], [-4.17, 7.36, 9.13], [-2.08, 5.9, 9.17], [-4.17, 5.9, 11.23], [-2.08, 10.31, 11.23], [-4.17, 8.84, 11.21], [-2.08, 8.84, 13.3], [-4.17, 7.37, 13.3], [-2.08, 5.89, 13.3], [-4.17, 5.89, 15.38], [-2.08, 10.31, 15.38], [-4.17, 8.84, 15.38], [-2.08, 8.84, 17.46], [-4.17, 7.37, 17.46], [-2.08, 5.89, 17.46], [-4.17, 5.89, 19.55], [-2.08, 10.31, 19.55], [-4.17, 8.84, 19.55], [-2.08, 8.84, 21.63], [-4.17, 7.37, 21.63], [-2.08, 5.89, 21.63], [-4.14, 5.9, 23.72], [-2.09, 10.3, 23.68], [-4.2, 8.84, 23.7], [-2.18, 8.82, 25.74], [-4.18, 7.4, 25.82], [-2.14, 5.88, 25.91], [-4.39, 6.03, 28.15], [-2.11, 10.42, 27.75], [-4.15, 8.91, 27.94], [-4.17, 11.68, 7.2], [2.08, 4.35, 7.19], [0.0, 2.87, 6.91], [-6.25, 8.84, 9.1], [0.0, 1.46, 9.13], [-6.25, 5.9, 9.17], [0.0, 0.0, 11.23], [2.08, 4.42, 11.23], [-0.0, 2.95, 11.21], [2.08, 2.95, 13.3], [0.0, 1.47, 13.3], [-6.25, 5.89, 13.3], [0.0, 0.0, 15.38], [2.08, 4.42, 15.38], [0.0, 2.95, 15.38], [2.08, 2.95, 17.46], [0.0, 1.47, 17.46], [-6.25, 5.89, 17.46], [0.0, 0.0, 19.55], [2.08, 4.42, 19.55], [0.0, 2.95, 19.55], [2.08, 2.95, 21.63], [0.0, 1.47, 21.63], [-6.25, 5.89, 21.63], [-8.33, 5.89, 23.69], [2.08, 4.43, 23.7], [0.02, 2.95, 23.69], [2.07, 2.98, 25.83], [0.02, 1.47, 25.77], [-6.22, 5.93, 25.72], [-4.13, 11.77, 27.74], [2.09, 4.43, 27.75], [0.05, 2.82, 28.03], [0.0, 5.79, 7.2], [-2.08, 4.35, 7.19], [0.0, 8.76, 6.91], [-2.08, 2.94, 9.1], [0.0, 7.36, 9.13], [2.08, 5.9, 9.17], [0.0, 5.9, 11.23], [-2.08, 4.42, 11.23], [-4.17, 2.95, 11.21], [-2.08, 2.95, 13.3], [0.0, 7.37, 13.3], [2.08, 5.89, 13.3], [0.0, 5.89, 15.38], [-2.08, 4.42, 15.38], [-4.17, 2.95, 15.38], [-2.08, 2.95, 17.46], [0.0, 7.37, 17.46], [2.08, 5.89, 17.46], [0.0, 5.89, 19.55], [-2.08, 4.42, 19.55], [-4.17, 2.95, 19.55], [-2.08, 2.95, 21.63], [0.0, 7.37, 21.63], [2.08, 5.89, 21.63], [-0.02, 5.88, 23.73], [-2.07, 4.44, 23.75], [0.01, 8.84, 23.72], [-1.95, 2.95, 25.8], [-0.01, 7.32, 25.78], [2.1, 5.93, 25.74], [0.1, 5.82, 27.83], [-2.04, 4.47, 28.04], [-4.17, 3.27, 27.4], [-1.93, 4.23, 49.08], [-0.2, 6.68, 49.09], [-4.12, 3.2, 48.6], [-1.82, 5.99, 48.59], [-2.35, 8.05, 48.34], [-3.94, 5.82, 48.34], [1.17, 6.14, 46.92], [-0.96, 3.12, 46.92], [-3.05, 8.96, 46.84], [-5.04, 6.17, 46.84], [-3.2, 2.55, 46.81], [0.94, 4.04, 46.64], [-4.77, 8.08, 47.02], [-6.07, 4.58, 47.32], [-1.44, 5.72, 46.77], [-0.66, 0.75, 46.82], [-2.21, 8.07, 45.44], [-3.95, 10.14, 45.51], [-6.44, 6.62, 45.52], [-3.92, 5.67, 45.44], [2.11, 3.21, 45.0], [-4.01, 3.11, 44.84], [-1.96, 6.09, 44.89], [0.01, 0.27, 45.19], [-1.87, 4.26, 44.55], [-0.21, 2.14, 44.53], [2.34, 5.76, 44.53], [-0.2, 6.61, 44.55], [-5.14, 6.13, 43.11], [-3.05, 9.08, 43.11], [-0.97, 3.18, 43.11], [1.11, 6.13, 43.11], [-5.15, 8.35, 43.11], [-5.12, 3.9, 43.11], [-2.61, 2.13, 43.11], [0.67, 4.23, 43.11], [-7.69, 5.73, 43.11], [-2.58, 6.52, 43.11], [-0.16, 2.13, 41.66], [-1.78, 4.24, 41.67], [-0.15, 6.54, 41.67], [2.38, 5.72, 41.67], [-4.09, 3.18, 41.24], [2.15, 3.18, 41.24], [0.07, 0.23, 41.24], [-2.01, 6.13, 41.24], [-3.87, 10.13, 40.82], [-2.24, 8.02, 40.83], [-3.87, 5.72, 40.82], [-6.4, 6.54, 40.82], [1.11, 6.13, 39.38], [-0.97, 3.18, 39.38], [-3.05, 9.07, 39.38], [-5.14, 6.13, 39.38], [-3.07, 2.45, 39.38], [1.13, 3.9, 39.38], [-4.69, 8.02, 39.37], [-5.58, 4.23, 39.38], [-1.44, 5.73, 39.38], [-0.5, 0.63, 39.38], [-2.24, 8.02, 37.93], [-3.87, 10.13, 37.94], [-6.4, 6.54, 37.93], [-3.87, 5.72, 37.93], [2.16, 3.18, 37.51], [-4.1, 3.18, 37.51], [-2.01, 6.13, 37.51], [0.07, 0.23, 37.51], [-1.79, 4.24, 37.09], [-0.16, 2.13, 37.09], [2.38, 5.72, 37.09], [-0.15, 6.54, 37.09], [-5.24, 6.17, 35.74], [-3.12, 9.19, 35.67], [-0.94, 3.14, 35.67], [1.16, 6.11, 35.67], [-5.19, 8.37, 35.64], [-5.15, 3.95, 35.69], [-2.63, 2.14, 35.67], [0.64, 4.24, 35.65], [-7.72, 5.77, 35.68], [-2.65, 6.53, 35.61], [-0.19, 2.13, 34.23], [-1.85, 4.24, 34.23], [-0.19, 6.57, 34.24], [2.36, 5.73, 34.21], [-4.03, 3.11, 34.0], [2.1, 3.22, 33.74], [-0.01, 0.3, 33.54], [-1.94, 6.07, 33.83], [-3.9, 10.16, 33.34], [-2.21, 8.12, 33.38], [-3.91, 5.65, 33.15], [-6.43, 6.65, 33.2], [1.12, 6.1, 31.88], [-1.02, 3.14, 31.85], [-3.04, 9.01, 32.0], [-5.09, 6.24, 31.89], [-3.22, 2.46, 32.07], [0.92, 4.0, 32.13], [-4.73, 8.14, 31.74], [-6.02, 4.58, 31.47], [-1.5, 5.77, 31.95], [-0.67, 0.71, 31.91], [-2.21, 8.01, 30.59], [-4.14, 6.01, 30.08], [-4.23, 3.23, 30.39], [-1.94, 6.08, 30.05], [-2.09, 4.19, 29.97], [-0.1, 6.55, 29.54]], "largest_force_eV_per_A": 0.035}, "notes_on_the_results": {"warnings": ["Alone, the slab of TiNiSn has states deep in its gap, as a face that isn't fully reconstructed does. Its bare levels, the dipole and the work may therefore be far from a real surface's, and so may the line-up where the crystals hardly bond.", "Ca₂Nb₂O₇'s bare levels, and so the dipole, are those of its partly filled plane, and may be far from a real surface's. So may the line-up, where the crystals hardly bond.", "The joined cell has next to no gap in r²SCAN, so the offsets depend on how the states there are filled."]}, "run_times": ["structure search with the learned potential PET-MAD and D3 (209 atoms): 672 s on 16 vCPUs (AMD EPYC).", "r²SCAN+rVV10 potentials and edges of a bulk crystal in our DFT code, 2 runs (3 to 22 atoms): 7 to 12 s each on 16 vCPUs (AMD EPYC).", "HSE06 band edges of a bulk crystal in our DFT code (3 atoms): 9 s on 16 vCPUs (Intel Xeon).", "HSE06 band edges of a bulk crystal in our DFT code (22 atoms): 11 s on 60 vCPUs (AMD EPYC).", "r²SCAN+rVV10 relaxation of a slab in our DFT code, 3 runs (99 to 209 atoms): 132 to 2,531 s each on 16 vCPUs (AMD EPYC, Intel Xeon).", "r²SCAN+rVV10 single point of a slab in our DFT code, 3 runs (99 to 209 atoms): 99 to 1,271 s each on 16 vCPUs (AMD EPYC, Intel Xeon)."]}